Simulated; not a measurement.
{"property": "energy of a planar fault", "host": "GaAs", "host_structure": "zinc-blende", "fault": "antiphase boundary on (1 1 2)", "series": ["The antiphase boundary on (1 1 2) in zinc-blende crystals", "Planar faults in zinc-blende GaAs"], "definition": "The energy is the excess over the perfect crystal, for each unit of the fault's area. The two elements change places across the boundary, so that as built like atoms bond, as many of each. The cell's two boundaries aren't equivalent, and the energy is their mean. As it relaxed, its two sides moved 0.2 Å sideways from the ideal structure's.", "method": "r²SCAN, with plane waves and PAW, in a periodic cell of 104 atoms with no vacuum, and two boundaries in its 60 Å. The learned potential PET-MAD relaxed 4 shaken starts, and 4 in cells doubled in the plane. r²SCAN relaxed the ideal structure, the potential's lowest and a shake of the best, with the atoms and the cell's third vector free. No atom was added or removed. The plane waves faded out smoothly about a cutoff of 390 eV, with Gaussian smearing of 0.01 eV, and energies are taken to zero width. It was relaxed on 7×3×1 k-points, and its energy is on 12×5×1. The DFT code's search for lower electronic states ran on each final structure, and included magnetic ones. HSE06, PBEsol and LDA repeated it as single points on r²SCAN's structures, at 300, 300 and 300 eV. The structures were scaled by 0.999 for PBEsol and 0.989 for LDA, which brings the pure host to that functional's own volume. HSE06 took the coarser mesh, and its energies add r²SCAN's change from that to the finer one. There is no spin–orbit coupling, and no vibration or temperature. Neighbours are listed out to 2.99 Å, or to 1.22 times the nearest one's distance if that is more.", "known_errors": "Boundaries of this sort haven't been checked against measurements. Cells half as long again moved 14 faults' energies by 1.2 mJ/m² (0.5%) on average, and at most by 9 (2.5%). A search with about three times the starts changed none of 19 boundaries drawn at random.", "doubts": ["Some of these results are doubtful; see the notes after them."], "fault_energy_mJ_per_m2": {"r2SCAN": 692, "HSE06": 723, "PBEsol": 591, "LDA": 608}, "agreement": "The methods agree on the sign. They span 132, or 20% of their mean size.", "at_the_fault_r2SCAN": {"energy_for_each_cell_of_the_plane_meV": 1699.4, "area_of_that_cell_ang2": 39.35, "on_the_coarser_mesh_mJ_per_m2": 674, "expansion_along_the_normal_ang": 0.051, "nearest_inequivalent_atoms": [{"element": "As", "height_ang": -2.91, "neighbours_ang": "1 Ga at 2.430, 3 Ga at 2.446", "bader_charge_e": -0.76}, {"element": "Ga", "height_ang": -2.89, "neighbours_ang": "1 As at 2.430, 1 As at 2.452, 2 As at 2.480", "bader_charge_e": 0.75}, {"element": "As", "height_ang": -1.82, "neighbours_ang": "1 Ga at 2.426, 2 Ga at 2.460, 1 Ga at 2.472", "bader_charge_e": -0.78}, {"element": "Ga", "height_ang": -1.74, "neighbours_ang": "1 Ga at 2.432, 2 As at 2.465, 1 As at 2.472", "bader_charge_e": 0.56}, {"element": "As", "height_ang": -1.74, "neighbours_ang": "1 As at 2.448, 1 Ga at 2.461, 2 Ga at 2.480", "bader_charge_e": -0.53}, {"element": "Ga", "height_ang": -1.7, "neighbours_ang": "1 As at 2.455, 3 As at 2.462", "bader_charge_e": 0.74}, {"element": "As", "height_ang": -0.62, "neighbours_ang": "2 As at 2.497, 2 Ga at 2.529", "bader_charge_e": -0.3}, {"element": "As", "height_ang": -0.6, "neighbours_ang": "1 As at 2.448, 2 Ga at 2.463, 1 Ga at 2.488", "bader_charge_e": -0.5}, {"element": "Ga", "height_ang": -0.55, "neighbours_ang": "2 Ga at 2.399, 1 As at 2.446, 1 As at 2.488", "bader_charge_e": 0.32}, {"element": "Ga", "height_ang": -0.54, "neighbours_ang": "1 Ga at 2.432, 2 As at 2.460, 1 As at 2.530", "bader_charge_e": 0.52}]}, "starts_on_the_coarser_mesh_r2SCAN": [{"start": "the ideal structure", "atoms": 104, "energy_mJ_per_m2": 674, "sideways_move_from_the_ideal_ang": 0.25, "ended": "as the one given"}, {"start": "the potential's lowest", "atoms": 104, "energy_mJ_per_m2": 674, "sideways_move_from_the_ideal_ang": 0.25}, {"start": "a shake of the best", "atoms": 104, "energy_mJ_per_m2": 674, "sideways_move_from_the_ideal_ang": 0.25}], "perfect_crystal_r2SCAN": {"space_group": "F-43m (216)", "unstrained_cell_to_which_the_indices_refer": {"a_ang": 5.668, "b_ang": 5.668, "c_ang": 5.668, "alpha": 90.0, "beta": 90.0, "gamma": 90.0}, "bulk_modulus_at_fixed_shape_and_sites_GPa": 72, "unstrained_gap_eV": 0.96, "atoms": [{"element": "Ga", "neighbours_ang": "4 As at 2.454", "bader_charge_e": 0.77}, {"element": "As", "neighbours_ang": "4 Ga at 2.454", "bader_charge_e": -0.77}]}, "structure_r2SCAN": {"space_group": "P2_1/m (11)", "cell_ang": [[4.008, 0.0, 0.0], [0.0, 9.817, 0.0], [0.0, -3.311, 60.265]], "atoms_ang": ["Ga 2.004 6.448 0.501", "As 2.004 3.994 0.498", "Ga 0.000 3.174 1.667", "As 0.000 0.720 1.654", "Ga 2.004 -0.100 2.816", "As 2.004 7.263 2.805", "Ga 0.000 6.443 3.971", "As 0.000 3.990 3.975", "Ga 2.004 3.169 5.144", "As 2.004 0.716 5.119", "Ga 0.000 -0.103 6.280", "As 0.000 7.259 6.274", "Ga 2.004 6.440 7.439", "As 2.004 3.986 7.456", "Ga 0.000 3.159 8.624", "As 0.000 0.708 8.583", "Ga 2.004 -0.105 9.746", "As 2.004 7.255 9.738", "Ga 0.000 6.451 10.909", "As 0.000 3.991 10.946", "Ga 2.004 3.104 12.070", "As 2.004 0.674 12.054", "Ga 0.000 -0.081 13.274", "As 0.000 7.265 13.195", "Ga 2.004 6.630 14.472", "As 2.004 4.101 14.394", "As 0.000 3.281 15.637", "Ga 0.000 0.753 15.559", "As 2.004 0.118 16.836", "Ga 2.004 7.464 16.756", "As 0.000 6.709 17.977", "Ga 0.000 4.278 17.960", "As 2.004 3.392 19.084", "Ga 2.004 0.931 19.121", "As 0.000 0.127 20.292", "Ga 0.000 7.488 20.285", "As 2.004 6.674 21.448", "Ga 2.004 4.224 21.406", "As 0.000 3.397 22.574", "Ga 0.000 0.942 22.592", "As 2.004 0.123 23.757", "Ga 2.004 7.486 23.751", "As 0.000 6.667 24.912", "Ga 0.000 4.213 24.886", "As 2.004 3.393 26.056", "Ga 2.004 0.939 26.060", "As 0.000 0.119 27.225", "Ga 0.000 7.482 27.214", "As 2.004 6.662 28.376", "Ga 2.004 4.208 28.364", "As 0.000 3.389 29.533", "Ga 0.000 0.935 29.530", "As 2.004 0.115 30.696", "Ga 2.004 7.479 30.678", "As 0.000 6.658 31.840", "Ga 0.000 4.204 31.839", "As 2.004 3.385 33.008", "Ga 2.004 0.931 33.002", "As 0.000 0.112 34.169", "Ga 0.000 7.475 34.141", "As 2.004 6.656 35.301", "Ga 2.004 4.202 35.315", "As 0.000 3.381 36.486", "Ga 0.000 0.928 36.476", "As 2.004 0.109 37.646", "Ga 2.004 7.470 37.600", "As 0.000 6.656 38.757", "Ga 0.000 4.205 38.790", "As 2.004 3.378 39.970", "Ga 2.004 0.924 39.957", "As 0.000 0.098 41.126", "Ga 0.000 7.450 41.060", "As 2.004 6.689 42.238", "Ga 2.004 4.259 42.259", "As 0.000 3.360 43.410", "Ga 0.000 0.900 43.446", "As 2.004 -0.014 44.548", "Ga 2.004 7.316 44.603", "Ga 0.000 6.573 45.693", "As 0.000 4.085 45.748", "Ga 2.004 3.171 46.849", "As 2.004 0.711 46.886", "Ga 0.000 -0.188 48.037", "As 0.000 -2.618 48.057", "Ga 2.004 6.438 49.236", "As 2.004 3.973 49.170", "Ga 0.000 3.147 50.339", "As 0.000 0.693 50.325", "Ga 2.004 -0.134 51.506", "As 2.004 -2.585 51.539", "Ga 0.000 6.418 52.696", "As 0.000 3.962 52.649", "Ga 2.004 3.144 53.819", "As 2.004 0.690 53.810", "Ga 0.000 -0.131 54.981", "As 0.000 -2.585 54.995", "Ga 2.004 6.413 56.155", "As 2.004 3.959 56.127", "Ga 0.000 3.140 57.294", "As 0.000 0.686 57.287", "Ga 2.004 -0.133 58.456", "As 2.004 -2.587 58.455", "Ga 0.000 6.410 59.617", "As 0.000 3.956 59.600"]}, "notes_on_the_results": {"doubts": ["In HSE06 the DFT code warned of gap_may_close. That is a numerical caution on a cell with little or no gap, and not a finding.", "The two unlike boundaries charge each other, so that in r²SCAN an electron's potential energy changes by about 1.0 eV from one to the other. So the energy depends on their spacing, and no band edges are given, as the cell's aren't a lone boundary's."]}, "run_times": ["r²SCAN relaxation of the perfect crystal, in the DFT code (2 atoms): 9 s on 8 vCPUs (AMD EPYC).", "a search of a boundary's structures on the learned potential PET-MAD (104 atoms): 57 s on 16 vCPUs (Intel Xeon).", "r²SCAN relaxation of a fault, with single points of it and of the perfect crystal, in the DFT code (104 atoms): 3,314 s on 16 vCPUs (AMD EPYC).", "HSE06 single points on r²SCAN's structures, in the DFT code (104 atoms): 97 s on one H200.", "PBEsol search for the perfect crystal's volume, in the DFT code (2 atoms): 3 s on 8 vCPUs (AMD EPYC).", "PBEsol single points on r²SCAN's structures, in the DFT code, 2 runs (104 atoms): 261 to 608 s each on 16 vCPUs (AMD EPYC).", "LDA search for the perfect crystal's volume, in the DFT code (2 atoms): 4 s on 8 vCPUs (AMD EPYC).", "LDA single points on r²SCAN's structures, in the DFT code, 2 runs (104 atoms): 249 to 395 s each on 16 vCPUs (AMD EPYC).", "TASK single points on r²SCAN's structures, in the DFT code (104 atoms): 332 s on 32 vCPUs (AMD EPYC).", "TASK single points on r²SCAN's structures, in the DFT code (104 atoms): 1,431 s on 16 vCPUs (AMD EPYC)."]}